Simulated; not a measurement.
{"material": "amorphous Si₇₉Y₈Sr₇Al₆ oxide", "family": "silicate, aluminate and oxynitride glasses", "design": {"Al": 6, "Mg": 0, "Sr": 7, "La": 0, "Y": 8, "Sc": 0, "Ta": 0, "Ti": 0, "nitrogen": 0}, "nominal_atomic_percent": {"Si": 27.62, "Y": 2.8, "Sr": 2.45, "Al": 2.1, "O": 65.03}, "method": "One small cell of this glass, which a learned potential quenched from the melt. r²SCAN in the DFT code relaxed the atoms without spin, in a cell whose volume the potential had set, and HSE06 was run on the result. A gap lies between a cell's highest filled and lowest empty levels at Γ, so tail and defect states count. The formation energy is from the elements' crystals and O₂ and N₂ molecules, with no correction. The quench is many orders of magnitude faster than any real melt's, and the glass has no hydrogen or pores, so a deposited film may be denser or lighter. This composition may crystallise or unmix when it is really melted.", "check_against_measurements": "None of these values has been checked against measurements.", "atoms_in_the_cell": {"Al": 2, "O": 52, "Si": 22, "Sr": 2, "Y": 2}, "shows_crystalline_order": false, "formation_energy_ev_per_atom": -3.013, "r2scan_gap_ev": 4.362, "hse06_gap_ev": 5.433, "relaxation": {"converged": true, "steps": 9, "energy_change_ev": -0.108, "largest_force_left_ev_per_angstrom": 0.06}, "structure_from_the_learned_potential": {"cubic_cell_side_angstrom": 10.569, "positions_angstrom": {"Al": [[4.606, 9.188, 7.017], [9.569, 6.775, 9.208]], "O": [[1.357, 9.635, 10.158], [5.396, 8.049, 8.151], [1.05, 10.443, 6.052], [0.278, 3.652, 3.102], [6.27, 3.036, 1.288], [3.706, 2.431, 7.952], [0.049, 5.529, 8.604], [0.017, 2.874, 8.847], [7.475, 2.243, 5.208], [4.236, 0.015, 3.87], [6.532, 5.639, 1.494], [1.783, 4.052, 7.106], [4.983, 6.294, 9.966], [8.591, 7.169, 1.713], [3.412, 2.144, 2.751], [8.59, 2.176, 2.808], [10.36, 2.498, 0.88], [1.545, 0.584, 3.653], [2.906, 8.893, 7.055], [3.672, 8.517, 10.344], [4.942, 3.074, 4.818], [7.023, 0.121, 3.733], [7.161, 0.548, 0.635], [9.56, 0.577, 4.527], [6.361, 8.597, 10.472], [0.257, 6.825, 0.318], [5.743, 1.97, 9.508], [5.81, 8.645, 2.933], [8.923, 4.566, 1.606], [0.626, 2.469, 5.336], [8.175, 2.608, 9.964], [2.336, 4.272, 9.383], [5.071, 0.133, 7.801], [4.44, 4.474, 2.567], [9.416, 8.57, 9.566], [1.49, 7.884, 5.078], [4.374, 5.013, 7.64], [9.446, 7.48, 5.146], [2.904, 10.304, 1.615], [0.362, 7.079, 2.945], [3.481, 0.589, 9.818], [6.854, 4.256, 3.648], [5.516, 9.158, 5.567], [9.755, 0.512, 9.844], [8.152, 5.922, 9.97], [6.746, 4.529, 6.344], [0.403, 5.35, 5.016], [10.047, 9.212, 1.375], [8.415, 9.485, 6.679], [0.212, 8.295, 7.262], [2.543, 4.063, 4.355], [8.524, 7.002, 7.664]], "Si": [[0.951, 3.882, 4.569], [6.827, 2.028, 0.151], [1.46, 8.89, 6.383], [2.871, 9.925, 0.061], [9.735, 2.144, 10.003], [8.049, 5.77, 0.987], [3.232, 3.982, 7.933], [0.545, 0.888, 4.907], [10.338, 9.628, 10.33], [0.284, 6.911, 4.58], [3.829, 3.406, 3.68], [3.022, 0.585, 2.985], [10.208, 7.545, 1.597], [9.646, 3.226, 2.144], [6.045, 4.318, 2.254], [8.157, 1.27, 4.113], [5.112, 7.871, 9.792], [5.618, 9.724, 4.089], [9.206, 8.124, 6.663], [6.503, 3.573, 5.104], [4.485, 1.284, 8.745], [0.887, 4.212, 8.488]], "Sr": [[2.837, 5.952, 0.503], [7.421, 10.022, 8.669]], "Y": [[7.362, 9.245, 1.685], [6.375, 5.813, 8.03]]}}, "structure_relaxed_by_dft": {"cubic_cell_side_angstrom": 10.569, "positions_angstrom": {"Al": [[4.595, 9.2, 7.02], [9.538, 6.791, 9.139]], "O": [[1.378, 9.62, 10.133], [5.392, 8.039, 8.135], [1.014, 10.445, 6.062], [0.276, 3.677, 3.087], [6.299, 3.051, 1.294], [3.691, 2.417, 7.954], [0.044, 5.53, 8.597], [0.014, 2.865, 8.866], [7.454, 2.229, 5.219], [4.209, 0.029, 3.918], [6.552, 5.656, 1.493], [1.774, 4.039, 7.134], [4.98, 6.315, 9.963], [8.626, 7.161, 1.696], [3.406, 2.131, 2.725], [8.583, 2.18, 2.825], [10.358, 2.48, 0.895], [1.535, 0.584, 3.658], [2.886, 8.934, 7.093], [3.705, 8.553, 10.328], [4.941, 3.063, 4.794], [7.025, 0.107, 3.735], [7.149, 0.549, 0.691], [9.552, 0.587, 4.541], [6.393, 8.608, 10.437], [0.34, 6.829, 0.343], [5.729, 1.974, 9.539], [5.749, 8.685, 2.904], [8.907, 4.535, 1.578], [0.626, 2.48, 5.308], [8.174, 2.564, 9.963], [2.314, 4.254, 9.407], [5.068, 0.13, 7.833], [4.466, 4.463, 2.562], [9.424, 8.565, 9.56], [1.505, 7.9, 5.099], [4.353, 4.991, 7.675], [9.456, 7.473, 5.134], [2.903, 10.268, 1.64], [0.391, 7.084, 2.961], [3.465, 0.635, 9.859], [6.866, 4.262, 3.662], [5.522, 9.153, 5.567], [9.779, 0.496, 9.866], [8.158, 5.927, 9.955], [6.73, 4.508, 6.346], [0.441, 5.355, 5.018], [10.077, 9.203, 1.379], [8.419, 9.483, 6.63], [0.196, 8.268, 7.254], [2.55, 4.063, 4.311], [8.491, 7.009, 7.632]], "Si": [[0.961, 3.89, 4.549], [6.823, 2.011, 0.172], [1.447, 8.9, 6.409], [2.88, 9.935, 0.065], [9.739, 2.123, 10.021], [8.069, 5.772, 0.975], [3.214, 3.964, 7.957], [0.537, 0.891, 4.911], [10.357, 9.609, 10.339], [0.307, 6.923, 4.592], [3.838, 3.388, 3.651], [3.011, 0.578, 2.994], [10.242, 7.541, 1.601], [9.639, 3.211, 2.153], [6.074, 4.332, 2.26], [8.143, 1.263, 4.123], [5.128, 7.888, 9.775], [5.596, 9.739, 4.093], [9.194, 8.124, 6.636], [6.497, 3.563, 5.104], [4.473, 1.284, 8.769], [0.87, 4.208, 8.505]], "Sr": [[2.813, 6.002, 0.455], [7.452, 10.064, 8.604]], "Y": [[7.347, 9.218, 1.683], [6.342, 5.816, 7.995]]}}, "run_times": ["a learned potential's quench at 7 K/ps in LAMMPS, 4 melts to a run, 4 runs (398 to 401 atoms): 3,019 to 4,697 s each on 4 vCPUs (AMD EPYC, Intel Xeon).", "a learned potential's quench of 6 small cells in LAMMPS (80 atoms): 250 s on 4 vCPUs (AMD EPYC).", "r²SCAN relaxation, 6 runs (80 atoms): 31 to 130 s each on 16 vCPUs (AMD EPYC, Intel Xeon).", "r²SCAN single point, 6 runs (80 atoms): 6 to 15 s each on 16 vCPUs (AMD EPYC, Intel Xeon).", "HSE06 single point, 6 runs (80 atoms): 18 to 25 s each on 16 vCPUs (AMD EPYC, Intel Xeon)."]}